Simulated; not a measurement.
{"material": "Fd-3m YPt₂(110) on Pnma YAlO₃(001)", "family": "metals on semiconductors and insulators", "design": {"substrate": "YAlO3", "film": "YPt2", "fit": 1}, "method": "One abrupt interface between two stoichiometric slabs in vacuum, at 0 K, with the film strained to the substrate. Indices are on the axes of each space group's standard setting. Each crystal was relaxed beforehand in r²SCAN+rVV10 in VASP. The learned potential PET-MAD ranked its faces and endings, and with D3 chose the arrangement, and but for magnetic metals and some other magnets set the film's thinning and inner displacements and each slab's far face, which DFT holds as they are. r²SCAN+rVV10 in our DFT code (PAW, 480 eV, dipole correction) relaxed up to 6 Å on each side of the interface, and the same atoms of each slab alone, for up to three pairs of endings. The values are those of the pair with the highest work of separation less the cost of its two cuts, which is the potential's less what the bare slabs gain in DFT. Band edges are those of the unstrained bulk crystals in HSE06, plus any spin–orbit shift from r²SCAN in VASP, lined up by the atoms' potentials in each slab's middle, and followed to the interface along any field there.", "check_against_measurements": {"summary": "The barriers were compared with published measurements on 249 pairs, whatever face was measured and with a pair's two barriers related by its measured gap, and were 0.45 eV off for electrons and 0.53 for holes (root mean square), with the largest misses on wide gaps. Their differences between two substrates under one metal beat predicting none, though for electrons only narrowly without the gaps of over 5 eV, but those between two metals on one substrate didn't: they were 0.44 eV off against 0.38, though 70% of those measured at 0.2 eV or more had the right sign. The works were compared with those of 62 pairs, mostly from liquid drops on ceramics or glass and then raised by 28% (the median by which the solid metals' calculated surface energies exceed their liquids' measured surface tensions), and were 0.76 J/m² too high on average, most of all on nitrides, SiC and diamond, and their differences were worse than predicting none (1.04 against 0.54 J/m²). The dipole is unchecked. Where two metals' barriers were calculated to differ by 0.65 eV or more, the measured difference was typically a third of that, so a ranking of metals is the calculation's, and may not hold in real contacts. The 25 electron barriers that were calculated at 0.6 eV or less, with 1.5 eV or more for holes, were 0.5 eV too low on average. About a fifth of the library was added after this comparison: most of its magnets, ordered alloys and semimetals, every crystal of over 24 atoms, and those with Pr, Nd or a noble gas. Eleven electron barriers with those metals, seven of them Cr's, were then 0.77 eV off, or 0.43 without Cr on BN, which was 2.2 eV too low. Three more were stopped unfinished.", "properties": {"electron barrier": {"bar": "missed, with an error in a change of substrate of 0.63 eV, against a bar of 0.40 and 1.31 for predicting no change", "least_change_taken_as_resolved": "0.65 eV"}, "hole barrier": {"bar": "missed, with an error in a change of substrate of 0.80 eV, against a bar of 0.40 and 1.71 for predicting no change", "least_change_taken_as_resolved": "0.8 eV"}}, "failed": {"a barrier's change between two metals on one substrate": "an error of 0.44 eV, against a bar of 0.40 and 0.38 for predicting no change", "work of separation": "an error in a change of 1.04 J/m², against a bar of 0.45 and 0.54 for predicting no change"}}, "known_limit": "Against measurements of liquid metals on crystals with a gap, this method's works of separation did worse than predicting no change. They are those of ideal, clean faces, and can be many times the measured ones, above all on diamond, SiC and nitrides.", "warnings": ["Nothing tests how far the two crystals would react in time, or whether this interface could be grown. Other faces, endings or oxygen contents can give very different values."], "caution": "Some of these results are doubtful; see the notes after them.", "substrate": {"formula": "YAlO3", "space_group": "Pnma", "lattice_lengths_A": [5.308, 7.359, 5.168], "face": "(001)", "cells_in_the_ending": 1, "outer_planes_before_relaxing": "O, O at 0.5 Å, O at 1.1 Å, Y₂Al₂ at 1.5 Å (the cut goes through a plane of O₂, and leaves it partly filled, with O)", "on_the_relaxed_bare_face": "each element's outermost atom lies at a depth of 0.0 Å for O, 0.9 Å for Y and 1.0 Å for Al", "hse06_gap_eV": 7.36, "r2scan_rvv10_gap_without_spin_orbit_coupling_eV": 6.24, "spin_orbit_coupling_included": true, "bare_ionisation_energy_eV": 8.2, "bare_electron_affinity_eV": 0.84}, "film": {"formula": "YPt2", "space_group": "Fd-3m", "lattice_lengths_A": [7.633, 7.633, 7.633], "face": "(110)", "cells_in_the_ending": 1, "outer_planes_before_relaxing": "Pt, Y₂Pt₂ at 1.3 Å, Pt₂ at 2.7 Å (the cut goes through a plane of Pt₂, and leaves it partly filled, with Pt)", "on_the_relaxed_bare_face": "each element's outermost atom lies at a depth of 0.0 Å for Pt and 0.9 Å for Y", "note": "The lattice lengths are the unstrained crystal's, and the bare levels the strained film's.", "bare_work_function_eV": 4.11}, "fit": "1 cell of YPt₂(110) on 1 of YAlO₃(001), with [1-10] along [100], in 39.1 Å² and 100 atoms; the film is strained by −1.7% and −3.6% in the plane and +2.7% along its normal", "values": {"electron_barrier_eV": 2.91, "hole_barrier_eV": 4.45, "work_of_separation_J_per_m2": 2.05, "shortest_distance_across_A": 2.17, "interface_dipole_eV": 0.36}, "standard_errors": {"electron_barrier_eV": 0.62, "hole_barrier_eV": 0.62, "interface_dipole_eV": 0.37, "shortest_distance_across_A": 0.01}, "definitions": {"electron_barrier_eV": "The substrate's conduction edge less the Fermi level.", "hole_barrier_eV": "The Fermi level less the substrate's valence edge.", "work_of_separation_J_per_m2": "The energy to part the interface into two relaxed slabs, with the film still strained.", "shortest_distance_across_A": "The shortest distance between an atom of the substrate and one of the film.", "interface_dipole_eV": "How far joining raises the film's levels against the substrate's, from where a common vacuum level puts them.", "standard_errors": "Rough allowances for tied endings, a field in a slab, charge in r²SCAN's bands or a semimetal's gap on the k-mesh. They aren't statistical, and leave out the method's own error."}, "search": ["the learned potential PET-MAD, with D3's dispersion, relaxed 96 placings of 6 pairs of endings, and has a work of separation of 2.18 J/m² for this one", "YAlO₃ ends, before relaxing and in one cell of its face, in O, O at 0.5 Å, O at 1.1 Å, Y₂Al₂ at 1.5 Å (the cut goes through a plane of O₂, and leaves it partly filled, with O)", "YPt₂ ends, before relaxing and in one cell of its face, in Pt, Y₂Pt₂ at 1.3 Å, Pt₂ at 2.7 Å (the cut goes through a plane of Pt₂, and leaves it partly filled, with Pt)"], "other_endings": ["in the same DFT with YPt₂ ending in Pt₂, Y₂Pt₂ at 1.3 Å, Pt₂ at 2.7 Å, which ranks 0.10 J/m² behind: electron barrier 4.14 eV, hole barrier 3.21 eV, dipole −0.39 eV and work of separation 2.05 J/m², with a bare work function of 4.60 eV for YPt₂ and Y–O nearest across (its joined cell's furthest atom, of Y, moved 0.67 Å)", "in the same DFT with YAlO₃ ending in O₂, O at 0.6 Å, Y₂Al₂ at 1.1 Å, O at 1.5 Å and YPt₂ ending in Pt₂, Y₂Pt₂ at 1.3 Å, Pt₂ at 2.7 Å, which ranks 0.24 J/m² behind: electron barrier 3.96 eV, hole barrier 3.39 eV, dipole +0.31 eV and work of separation 1.76 J/m², with a bare ionisation energy of 7.68 eV for YAlO₃, a bare work function of 4.60 eV for YPt₂ and Pt–O nearest across (its joined cell's furthest atom, of Y, moved 0.92 Å)", "another pair of endings ties with the first, in this ranking or in the potential's alone, so its values could have come first"], "bonding": "shortest distance across 2.17 Å (Y–O, the film's atom first); contacts within 1.17 times their covalent radii and 0.7 Å of both atoms' shortest: Y–O 7.7 per nm² at 2.17–2.28 Å, Pt–Al 2.6 per nm² at 2.54 Å, Pt–Y 5.1 per nm² at 3.03–3.43 Å", "structure": {"cell_A": [[5.308, 0.0, 0.0], [0.0, 7.359, 0.0], [0.0, 0.0, 46.08]], "symbols": "O O O Y Al Al Y O O O O O O Y Al Al Y O O O O O O Y Al Al Y O O O O O O Y Al Al Y O O O O O O Y Al Al Y O O O O O O Y Al Al Y O O O O O O Y Al Al Y O O O Pt Y Y Pt Pt Pt Pt Y Y Pt Pt Pt Pt Y Y Pt Pt Pt Pt Y Y Pt Pt Pt Pt Y Y Pt Pt Pt", "substrate_atoms": 70, "positions_from_the_learned_potential_A": [[3.39, 0.11, 6.88], [1.7, 3.61, 6.97], [0.14, 5.62, 7.48], [2.76, 1.98, 7.87], [4.95, 7.31, 7.91], [0.19, 3.79, 7.96], [2.46, 5.64, 7.81], [5.19, 1.83, 8.08], [3.8, 3.99, 8.84], [3.87, 6.95, 9.27], [1.09, 3.94, 9.54], [1.19, 7.13, 9.3], [2.57, 1.86, 10.1], [5.1, 5.53, 10.47], [2.66, 7.35, 10.55], [2.66, 3.69, 10.54], [0.25, 1.82, 10.53], [2.75, 5.5, 10.99], [4.23, 3.36, 11.57], [4.18, 0.36, 11.67], [1.57, 3.34, 12.07], [1.52, 0.32, 12.01], [0.11, 5.52, 12.69], [2.93, 1.84, 13.06], [0.0, 0.0, 13.12], [0.0, 3.68, 13.12], [2.38, 5.52, 13.18], [5.2, 1.84, 13.55], [3.75, 4.0, 14.19], [3.75, 7.04, 14.19], [1.1, 4.0, 14.64], [1.1, 7.04, 14.64], [2.54, 1.84, 15.28], [5.03, 5.52, 15.64], [2.65, 0.0, 15.71], [2.65, 3.68, 15.71], [0.28, 1.84, 15.77], [2.77, 5.52, 16.13], [4.21, 3.36, 16.77], [4.21, 0.32, 16.77], [1.56, 3.36, 17.22], [1.56, 0.32, 17.22], [0.11, 5.52, 17.86], [2.93, 1.84, 18.23], [0.0, 0.0, 18.29], [0.0, 3.68, 18.29], [2.38, 5.52, 18.35], [5.2, 1.84, 18.72], [3.77, 4.03, 19.42], [3.78, 7.02, 19.41], [1.1, 4.01, 19.84], [1.12, 7.0, 19.78], [2.57, 1.87, 20.42], [5.03, 5.52, 20.83], [2.64, 0.01, 20.9], [2.65, 3.68, 20.94], [0.22, 1.88, 20.89], [2.75, 5.52, 21.45], [4.25, 3.32, 22.02], [4.14, 0.33, 22.06], [1.53, 3.35, 22.45], [1.4, 0.51, 22.2], [0.06, 5.53, 23.16], [2.86, 1.71, 23.53], [0.19, 7.3, 23.41], [0.04, 3.74, 23.54], [2.55, 5.29, 23.77], [4.62, 0.87, 24.63], [3.8, 3.63, 24.49], [1.77, 7.22, 24.51], [1.02, 3.55, 39.2], [1.01, 0.98, 38.19], [3.67, 3.15, 38.32], [2.36, 5.74, 37.81], [4.98, 5.73, 37.8], [3.67, 0.54, 37.11], [1.03, 3.82, 36.57], [3.68, 4.66, 35.27], [1.03, 6.61, 35.29], [5.01, 1.92, 35.27], [2.36, 1.93, 35.25], [1.01, 3.74, 33.86], [3.69, 0.02, 34.0], [1.02, 0.98, 32.55], [3.68, 2.87, 32.55], [2.35, 5.61, 32.56], [5.0, 5.61, 32.51], [3.66, 0.02, 31.1], [1.03, 3.77, 31.2], [3.67, 4.66, 29.77], [1.0, 6.7, 29.65], [4.99, 1.95, 29.86], [2.35, 1.94, 29.85], [1.02, 3.75, 28.5], [3.67, 0.41, 28.13], [0.87, 0.7, 26.31], [3.75, 3.05, 26.66], [2.39, 5.64, 27.26], [5.0, 5.64, 27.26], [1.15, 3.54, 25.82]], "relaxed_positions_A": [[3.39, 0.11, 6.88], [1.7, 3.61, 6.97], [0.14, 5.62, 7.48], [2.76, 1.98, 7.87], [4.95, 7.31, 7.91], [0.19, 3.79, 7.96], [2.46, 5.64, 7.81], [5.19, 1.83, 8.08], [3.8, 3.99, 8.84], [3.87, 6.95, 9.27], [1.09, 3.94, 9.54], [1.19, 7.13, 9.3], [2.57, 1.86, 10.1], [5.1, 5.53, 10.47], [2.66, 7.35, 10.55], [2.66, 3.69, 10.54], [0.25, 1.82, 10.53], [2.75, 5.5, 10.99], [4.23, 3.36, 11.57], [4.18, 0.36, 11.67], [1.57, 3.34, 12.07], [1.52, 0.32, 12.01], [0.11, 5.52, 12.69], [2.93, 1.84, 13.06], [0.0, 0.0, 13.12], [0.0, 3.68, 13.12], [2.38, 5.52, 13.18], [5.2, 1.84, 13.55], [3.75, 4.0, 14.19], [3.75, 7.04, 14.19], [1.1, 4.0, 14.64], [1.1, 7.04, 14.64], [2.54, 1.84, 15.28], [5.03, 5.52, 15.64], [2.65, 0.0, 15.71], [2.65, 3.68, 15.71], [0.28, 1.84, 15.77], [2.77, 5.52, 16.13], [4.21, 3.36, 16.77], [4.21, 0.32, 16.77], [1.56, 3.36, 17.22], [1.56, 0.32, 17.22], [0.11, 5.52, 17.86], [2.93, 1.84, 18.23], [0.0, 0.0, 18.29], [0.0, 3.68, 18.29], [2.38, 5.52, 18.35], [5.2, 1.84, 18.72], [3.77, 4.03, 19.41], [3.77, 7.02, 19.4], [1.1, 4.01, 19.83], [1.12, 7.0, 19.77], [2.58, 1.87, 20.41], [5.03, 5.53, 20.84], [2.64, 0.01, 20.9], [2.65, 3.68, 20.93], [0.22, 1.88, 20.89], [2.76, 5.52, 21.44], [4.25, 3.33, 22.02], [4.16, 0.32, 22.04], [1.54, 3.35, 22.45], [1.4, 0.51, 22.19], [0.04, 5.53, 23.17], [2.88, 1.71, 23.53], [0.21, 7.29, 23.39], [0.04, 3.74, 23.53], [2.58, 5.27, 23.77], [4.65, 0.87, 24.6], [3.82, 3.59, 24.53], [1.78, 7.22, 24.5], [1.04, 3.55, 39.19], [1.03, 0.98, 38.18], [3.69, 3.14, 38.31], [2.38, 5.74, 37.8], [5.0, 5.73, 37.79], [3.69, 0.53, 37.1], [1.05, 3.82, 36.56], [3.7, 4.66, 35.26], [1.05, 6.6, 35.28], [5.03, 1.92, 35.26], [2.38, 1.93, 35.24], [1.03, 3.74, 33.85], [3.71, 0.02, 33.99], [1.04, 0.98, 32.54], [3.7, 2.87, 32.54], [2.37, 5.61, 32.55], [5.02, 5.6, 32.5], [3.68, 0.05, 31.09], [1.05, 3.75, 31.19], [3.66, 4.69, 29.8], [0.99, 6.7, 29.62], [4.97, 1.99, 29.79], [2.33, 1.92, 29.8], [1.05, 3.8, 28.5], [3.68, 0.34, 28.14], [0.84, 0.69, 26.27], [3.71, 3.0, 26.73], [2.37, 5.65, 27.17], [4.98, 5.61, 27.18], [1.14, 3.55, 25.81]], "largest_force_eV_per_A": 0.069}, "notes_on_the_results": {"warnings": ["YAlO₃'s bare levels, and so the dipole, are those of its partly filled plane, and may be far from a real surface's. So may the line-up, where the crystals hardly bond.", "The joined cell has rearranged, moving an atom of O in YAlO₃ by 1.3 Å, and another search could end elsewhere.", "The crystals have begun to react or mix, and the values include that. These atoms have lost at least half of their shortest bonds to their own crystal, and are bonded to the other: 1 O of YAlO₃ (from Al to Y)."]}, "run_times": ["structure search with the learned potential PET-MAD and D3 (100 atoms): 492 s on 16 vCPUs (AMD EPYC).", "r²SCAN+rVV10 potentials and edges of a bulk crystal in our DFT code (20 atoms): 11 s on 16 vCPUs (AMD EPYC).", "HSE06 band edges of a bulk crystal in our DFT code (20 atoms): 8 s on 16 vCPUs (AMD EPYC).", "r²SCAN+rVV10 relaxation of a slab in our DFT code, 7 runs (30 to 100 atoms): 55 to 548 s each on 16 vCPUs (AMD EPYC, Intel Xeon).", "r²SCAN+rVV10 single point of a slab in our DFT code, 7 runs (30 to 100 atoms): 49 to 213 s each on 16 vCPUs (AMD EPYC, Intel Xeon)."]}